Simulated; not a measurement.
{"material": "amorphous Si₅₈Al₂₄Y₁₈ oxide", "family": "silicate, aluminate and oxynitride glasses", "design": {"Al": 24, "Mg": 0, "Sr": 0, "La": 0, "Y": 18, "Sc": 0, "Ta": 0, "Ti": 0, "nitrogen": 0}, "nominal_atomic_percent": {"Si": 20.79, "Al": 8.6, "Y": 6.45, "O": 64.16}, "method": "One small cell of this glass, which a learned potential quenched from the melt. r²SCAN in the DFT code relaxed the atoms without spin, in a cell whose volume the potential had set, and HSE06 was run on the result. A gap lies between a cell's highest filled and lowest empty levels at Γ, so tail and defect states count. The formation energy is from the elements' crystals and O₂ and N₂ molecules, with no correction. The quench is many orders of magnitude faster than any real melt's, and the glass has no hydrogen or pores, so a deposited film may be denser or lighter. This composition may crystallise or unmix when it is really melted.", "check_against_measurements": "None of these values has been checked against measurements.", "atoms_in_the_cell": {"Al": 7, "O": 52, "Si": 17, "Y": 5}, "shows_crystalline_order": false, "formation_energy_ev_per_atom": -3.104, "r2scan_gap_ev": 4.904, "hse06_gap_ev": 6.002, "relaxation": {"converged": true, "steps": 7, "energy_change_ev": -0.102, "largest_force_left_ev_per_angstrom": 0.048}, "structure_from_the_learned_potential": {"cubic_cell_side_angstrom": 10.411, "positions_angstrom": {"Al": [[0.274, 0.205, 3.766], [4.027, 4.592, 3.073], [1.174, 3.351, 8.521], [0.233, 0.406, 9.261], [6.874, 4.23, 3.476], [5.216, 1.644, 2.959], [8.674, 7.697, 2.554]], "O": [[3.924, 7.103, 6.549], [5.789, 1.378, 6.52], [6.006, 6.513, 9.802], [4.831, 1.325, 1.242], [7.561, 4.448, 10.362], [2.744, 3.57, 3.651], [5.162, 9.364, 0.576], [2.36, 8.652, 5.277], [6.459, 5.555, 2.288], [3.063, 7.748, 10.377], [9.898, 10.02, 7.863], [3.767, 10.313, 7.341], [1.691, 1.691, 2.025], [9.921, 7.055, 3.544], [0.652, 5.023, 2.049], [3.697, 8.52, 2.773], [0.743, 7.027, 9.677], [9.128, 5.857, 6.334], [8.344, 8.399, 6.287], [8.954, 9.137, 1.659], [2.666, 4.424, 8.688], [3.674, 1.024, 3.525], [9.695, 0.982, 0.201], [1.352, 1.411, 4.588], [9.457, 0.998, 2.738], [7.212, 4.973, 7.836], [7.372, 7.891, 3.737], [4.634, 4.667, 6.768], [10.344, 9.888, 5.336], [5.387, 3.374, 3.137], [4.594, 5.706, 4.317], [6.482, 1.013, 3.942], [1.315, 6.417, 6.414], [0.411, 3.987, 7.124], [3.688, 5.382, 1.555], [8.581, 6.547, 1.257], [5.246, 4.055, 9.235], [2.017, 8.476, 7.84], [1.441, 9.739, 10.028], [8.12, 0.573, 6.017], [8.315, 3.964, 2.393], [5.663, 0.823, 9.134], [2.002, 6.719, 3.55], [1.361, 9.431, 2.981], [6.067, 9.333, 5.522], [1.154, 1.592, 8.342], [0.621, 3.717, 10.122], [7.281, 4.349, 5.143], [6.452, 6.639, 5.977], [0.386, 4.813, 4.612], [7.285, 0.656, 0.921], [3.859, 2.375, 7.836]], "Si": [[5.806, 0.396, 0.291], [7.089, 8.113, 5.282], [6.589, 0.497, 5.448], [4.808, 5.968, 5.853], [2.393, 2.031, 3.474], [6.499, 5.092, 9.292], [1.785, 8.209, 9.475], [0.587, 5.89, 3.405], [2.393, 7.58, 6.54], [7.784, 5.189, 1.368], [9.154, 9.812, 6.441], [4.103, 3.927, 8.127], [7.626, 5.332, 6.346], [2.365, 8.296, 3.645], [0.219, 5.235, 6.169], [4.798, 1.035, 7.756], [8.792, 0.27, 1.39]], "Y": [[3.027, 10.154, 1.397], [1.906, 5.502, 0.259], [4.955, 7.191, 1.174], [10.273, 2.971, 1.536], [1.832, 0.304, 6.61]]}}, "structure_relaxed_by_dft": {"cubic_cell_side_angstrom": 10.411, "positions_angstrom": {"Al": [[0.284, 0.227, 3.754], [4.014, 4.627, 3.08], [1.174, 3.352, 8.547], [0.221, 0.403, 9.267], [6.855, 4.286, 3.465], [5.232, 1.677, 2.949], [8.697, 7.667, 2.541]], "O": [[3.924, 7.099, 6.602], [5.77, 1.37, 6.494], [6.024, 6.473, 9.782], [4.854, 1.362, 1.23], [7.577, 4.42, 10.363], [2.761, 3.574, 3.676], [5.128, 9.397, 0.565], [2.362, 8.629, 5.273], [6.433, 5.593, 2.249], [3.041, 7.718, 10.36], [9.926, 10.042, 7.83], [3.748, 10.326, 7.341], [1.66, 1.719, 2.056], [9.928, 7.031, 3.548], [0.656, 4.996, 2.073], [3.695, 8.513, 2.763], [0.713, 7.04, 9.645], [9.137, 5.844, 6.347], [8.366, 8.396, 6.272], [8.978, 9.124, 1.666], [2.665, 4.419, 8.7], [3.684, 1.046, 3.494], [9.693, 0.972, 0.21], [1.375, 1.414, 4.607], [9.437, 1.001, 2.734], [7.228, 4.923, 7.832], [7.402, 7.86, 3.748], [4.646, 4.668, 6.79], [10.339, 9.885, 5.311], [5.378, 3.404, 3.14], [4.603, 5.724, 4.347], [6.495, 1.021, 3.924], [1.335, 6.389, 6.44], [0.409, 3.971, 7.138], [3.673, 5.416, 1.568], [8.6, 6.531, 1.23], [5.252, 4.025, 9.254], [1.995, 8.488, 7.826], [1.442, 9.737, 10.018], [8.116, 0.552, 6.002], [8.294, 3.999, 2.392], [5.654, 0.829, 9.116], [2.004, 6.712, 3.544], [1.373, 9.436, 2.987], [6.082, 9.331, 5.501], [1.164, 1.594, 8.372], [0.6, 3.711, 10.14], [7.275, 4.374, 5.136], [6.465, 6.64, 6.007], [0.399, 4.804, 4.634], [7.286, 0.621, 0.914], [3.847, 2.376, 7.815]], "Si": [[5.801, 0.416, 0.277], [7.107, 8.108, 5.283], [6.591, 0.494, 5.43], [4.815, 5.98, 5.883], [2.398, 2.046, 3.483], [6.519, 5.049, 9.293], [1.767, 8.207, 9.473], [0.595, 5.873, 3.425], [2.389, 7.576, 6.544], [7.762, 5.208, 1.353], [9.163, 9.806, 6.421], [4.104, 3.927, 8.144], [7.634, 5.327, 6.356], [2.365, 8.288, 3.641], [0.226, 5.22, 6.187], [4.79, 1.038, 7.738], [8.796, 0.247, 1.392]], "Y": [[3.05, 10.168, 1.421], [1.863, 5.521, 0.266], [4.93, 7.193, 1.094], [10.244, 2.979, 1.551], [1.805, 0.307, 6.636]]}}, "run_times": ["a learned potential's quench at 7 K/ps in LAMMPS, 4 melts to a run, 4 runs (399 atoms): 3,519 to 4,488 s each on 4 vCPUs (AMD EPYC).", "a learned potential's quench of 6 small cells in LAMMPS (81 atoms): 326 s on 4 vCPUs (AMD EPYC).", "r²SCAN relaxation, 6 runs (78 to 81 atoms): 34 to 111 s each on 16 vCPUs (Intel Xeon).", "r²SCAN single point, 6 runs (78 to 81 atoms): 7 to 17 s each on 16 vCPUs (Intel Xeon).", "HSE06 single point, 6 runs (78 to 81 atoms): 18 to 52 s each on 16 vCPUs (Intel Xeon)."]}